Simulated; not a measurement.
{"material": "P4₂/nmc Nb₄O₅(100) on I-42d AgAlS₂(110)", "family": "metals on semiconductors and insulators", "design": {"substrate": "AgAlS2", "film": "Nb4O5", "fit": 1}, "method": "One abrupt interface between two stoichiometric slabs in vacuum, at 0 K, with the film strained to the substrate. Indices are on the axes of each space group's standard setting. Each crystal was relaxed beforehand in r²SCAN+rVV10 in VASP. The learned potential PET-MAD ranked its faces and endings, and with D3 chose the arrangement, and but for magnetic metals and some other magnets set the film's thinning and inner displacements and each slab's far face, which DFT holds as they are. r²SCAN+rVV10 in our DFT code (PAW, 480 eV, dipole correction) relaxed up to 6 Å on each side of the interface, and the same atoms of each slab alone, for up to three pairs of endings. The values are those of the pair with the highest work of separation less the cost of its two cuts, which is the potential's less what the bare slabs gain in DFT. Band edges are those of the unstrained bulk crystals in HSE06, plus any spin–orbit shift from r²SCAN in VASP, lined up by the atoms' potentials in each slab's middle, and followed to the interface along any field there.", "check_against_measurements": {"summary": "The barriers were compared with published measurements on 249 pairs, whatever face was measured and with a pair's two barriers related by its measured gap, and were 0.45 eV off for electrons and 0.53 for holes (root mean square), with the largest misses on wide gaps. Their differences between two substrates under one metal beat predicting none, though for electrons only narrowly without the gaps of over 5 eV, but those between two metals on one substrate didn't: they were 0.44 eV off against 0.38, though 70% of those measured at 0.2 eV or more had the right sign. The works were compared with those of 62 pairs, mostly from liquid drops on ceramics or glass and then raised by 28% (the median by which the solid metals' calculated surface energies exceed their liquids' measured surface tensions), and were 0.76 J/m² too high on average, most of all on nitrides, SiC and diamond, and their differences were worse than predicting none (1.04 against 0.54 J/m²). The dipole is unchecked. Where two metals' barriers were calculated to differ by 0.65 eV or more, the measured difference was typically a third of that, so a ranking of metals is the calculation's, and may not hold in real contacts. The 25 electron barriers that were calculated at 0.6 eV or less, with 1.5 eV or more for holes, were 0.5 eV too low on average. About a fifth of the library was added after this comparison: most of its magnets, ordered alloys and semimetals, every crystal of over 24 atoms, and those with Pr, Nd or a noble gas. Eleven electron barriers with those metals, seven of them Cr's, were then 0.77 eV off, or 0.43 without Cr on BN, which was 2.2 eV too low. Three more were stopped unfinished.", "properties": {"electron barrier": {"bar": "missed, with an error in a change of substrate of 0.63 eV, against a bar of 0.40 and 1.31 for predicting no change", "least_change_taken_as_resolved": "0.65 eV"}, "hole barrier": {"bar": "missed, with an error in a change of substrate of 0.80 eV, against a bar of 0.40 and 1.71 for predicting no change", "least_change_taken_as_resolved": "0.8 eV"}}, "failed": {"a barrier's change between two metals on one substrate": "an error of 0.44 eV, against a bar of 0.40 and 0.38 for predicting no change", "work of separation": "an error in a change of 1.04 J/m², against a bar of 0.45 and 0.54 for predicting no change"}}, "known_limit": "Against measurements of liquid metals on crystals with a gap, this method's works of separation did worse than predicting no change. They are those of ideal, clean faces, and can be many times the measured ones, above all on diamond, SiC and nitrides. Our DFT code often warns that a k-mesh, which is shifted off Γ, lacks the crystal's symmetry. For 107 bulk crystals with that warning, the HSE06 gaps were within 0.1 eV of VASP's. Its effect on the slabs is untested.", "warnings": ["Nothing tests how far the two crystals would react in time, or whether this interface could be grown. Other faces, endings or oxygen contents can give very different values."], "caution": "Some of these results are doubtful; see the notes after them.", "substrate": {"formula": "AgAlS2", "space_group": "I-42d", "lattice_lengths_A": [5.707, 5.707, 10.278], "face": "(110)", "cells_in_the_ending": 1, "outer_planes_before_relaxing": "AgAlS, S at 0.4 Å, AgAlS at 2.1 Å, S at 2.4 Å", "on_the_relaxed_bare_face": "each element's outermost atom lies at a depth of 0.0 Å for S, 1.0 Å for Ag and 1.0 Å for Al", "hse06_gap_eV": 3.19, "r2scan_rvv10_gap_without_spin_orbit_coupling_eV": 2.51, "spin_orbit_coupling_included": true, "bare_ionisation_energy_eV": 6.93, "bare_electron_affinity_eV": 3.73}, "film": {"formula": "Nb4O5", "space_group": "P4_2/nmc", "lattice_lengths_A": [6.645, 6.645, 4.8], "face": "(100)", "cells_in_the_ending": 1, "outer_planes_before_relaxing": "Nb₂O, NbO₂ at 1.4 Å, NbO₂ at 1.9 Å", "on_the_relaxed_bare_face": "each element's outermost atom lies at a depth of 0.0 Å for O and 1.2 Å for Nb", "note": "The lattice lengths are the unstrained crystal's, and the bare levels the strained film's.", "bare_work_function_eV": 4.36}, "fit": "4 cells of Nb₄O₅(100) on 3 of AgAlS₂(110), with [01-1] along [1-10], in 124.4 Å² and 252 atoms; the film is strained by +2.2% and −4.5% in the plane and +1.2% along its normal", "values": {"electron_barrier_eV": 1.48, "hole_barrier_eV": 1.71, "work_of_separation_J_per_m2": 1.83, "shortest_distance_across_A": 1.78, "interface_dipole_eV": -0.86}, "standard_errors": {}, "definitions": {"electron_barrier_eV": "The substrate's conduction edge less the Fermi level.", "hole_barrier_eV": "The Fermi level less the substrate's valence edge.", "work_of_separation_J_per_m2": "The energy to part the interface into two relaxed slabs, with the film still strained.", "shortest_distance_across_A": "The shortest distance between an atom of the substrate and one of the film.", "interface_dipole_eV": "How far joining raises the film's levels against the substrate's, from where a common vacuum level puts them."}, "search": ["the learned potential PET-MAD, with D3's dispersion, relaxed 96 placings of 3 pairs of endings, and has a work of separation of 1.87 J/m² for this one", "AgAlS₂ ends, before relaxing and in one cell of its face, in AgAlS, S at 0.4 Å, AgAlS at 2.1 Å, S at 2.4 Å", "Nb₄O₅ ends, before relaxing and in one cell of its face, in Nb₂O, NbO₂ at 1.4 Å, NbO₂ at 1.9 Å"], "other_endings": ["in the same DFT with Nb₄O₅ ending in NbO₂, Nb₂O at 1.4 Å, NbO₂ at 2.8 Å, which ranks 0.83 J/m² behind: electron barrier 0.74 eV, hole barrier 2.45 eV, dipole −0.38 eV and work of separation 1.36 J/m², with a bare work function of 4.09 eV for Nb₄O₅ and O–Al nearest across (its joined cell's furthest atom, of O, moved 2.40 Å; less sure, for a rearranged joined cell and the start of a reaction or of mixing)", "in the same DFT with Nb₄O₅ ending in NbO₂, NbO₂ at 0.6 Å, Nb₂O at 2.0 Å, which ranks 0.99 J/m² behind: electron barrier 0.88 eV, hole barrier 2.31 eV, dipole −1.24 eV and work of separation 0.90 J/m², with a bare work function of 3.38 eV for Nb₄O₅ and O–Al nearest across (its joined cell's furthest atom, of Ag, moved 1.56 Å; less sure, for a rearranged joined cell)"], "bonding": "shortest distance across 1.78 Å (O–Al, the film's atom first); contacts within 1.17 times their covalent radii and 0.7 Å of both atoms' shortest: O–Al 2.4 per nm² at 1.78–1.83 Å, Nb–S 8.8 per nm² at 2.35–2.84 Å, Nb–Ag 8.8 per nm² at 2.77–3.43 Å", "structure": {"cell_A": [[4.985, 6.348, 0.0], [-14.617, 6.348, 0.0], [0.0, 0.0, 44.8]], "symbols": "S Ag Al S S Ag Al S S Ag Al S S Ag Al S S Ag Al S S Ag Al S S Ag Al S S Ag Al S S Ag Al S S Ag Al S S Ag Al S S Ag Al S S Ag Al S S Ag Al S S Ag Al S S Ag Al S S Ag Al S S Ag Al S S Ag Al S S Ag Al S S Ag Al S S Ag Al S S Ag Al S S Ag Al S S Ag Al S S Ag Al S S Ag Al S Nb O O O O Nb Nb Nb O Nb O O O O Nb Nb Nb O Nb O O O O Nb Nb Nb O Nb O O O O Nb Nb Nb O Nb O O O O Nb Nb Nb O Nb O O O O Nb Nb Nb O Nb O O O O Nb Nb Nb O Nb O O O O Nb Nb Nb O Nb O O O O Nb Nb Nb O Nb O O O O Nb Nb Nb O Nb O O O O Nb Nb Nb O Nb O O O O Nb Nb Nb O Nb O O O O Nb Nb Nb O Nb O O O O Nb Nb Nb O Nb O O O O Nb Nb Nb O Nb O O O O Nb Nb Nb O", "substrate_atoms": 108, "positions_from_the_learned_potential_A": [[-8.43, 3.83, 7.17], [-7.83, 5.99, 8.15], [-5.12, 9.35, 8.21], [-5.63, 7.22, 7.83], [-6.56, 10.39, 9.55], [-9.1, 9.62, 9.47], [-11.34, 6.29, 9.69], [-2.69, 7.07, 9.94], [-5.92, 6.97, 11.55], [-5.58, 9.49, 11.74], [-8.08, 6.35, 11.73], [-8.19, 4.1, 11.87], [-2.45, 7.28, 13.56], [-11.35, 6.35, 13.74], [-2.32, 9.52, 13.74], [-6.71, 10.18, 13.92], [-8.43, 3.83, 15.58], [-8.08, 6.35, 15.76], [-5.59, 9.52, 15.76], [-5.72, 7.28, 15.94], [-6.49, 10.46, 17.6], [-8.86, 9.52, 17.78], [-11.35, 6.35, 17.78], [-2.67, 7.0, 17.96], [-6.02, 7.1, 19.53], [-5.76, 9.63, 19.99], [-8.14, 6.34, 19.82], [-8.31, 4.07, 19.87], [-2.17, 7.29, 21.71], [-4.49, 6.41, 21.33], [-8.88, 9.45, 21.88], [-6.85, 10.41, 22.15], [-8.28, 4.36, 23.2], [-6.61, 5.94, 24.34], [-5.95, 9.68, 24.14], [-5.06, 7.68, 23.48], [-9.98, 10.18, 7.17], [-9.38, 12.34, 8.15], [-11.65, 9.35, 8.21], [-12.16, 7.22, 7.83], [1.52, 4.04, 9.55], [-1.02, 3.28, 9.47], [1.73, 6.29, 9.69], [-9.23, 7.07, 9.94], [-12.46, 6.97, 11.55], [-12.11, 9.49, 11.74], [-14.61, 6.35, 11.73], [-9.74, 10.44, 11.87], [-8.98, 7.28, 13.56], [1.72, 6.35, 13.74], [-8.86, 9.52, 13.74], [1.37, 3.83, 13.92], [-9.98, 10.18, 15.58], [0.0, 0.0, 15.76], [2.49, 3.17, 15.76], [-12.25, 7.28, 15.94], [1.59, 4.11, 17.6], [-0.77, 3.17, 17.78], [1.72, 6.35, 17.78], [-9.2, 7.0, 17.96], [-12.47, 6.96, 19.66], [-12.15, 9.48, 19.76], [4.96, 6.35, 19.82], [-9.81, 10.45, 20.08], [-8.98, 7.25, 21.68], [-11.66, 6.68, 22.19], [-0.79, 3.2, 21.82], [1.3, 4.06, 21.88], [-10.03, 9.57, 23.95], [-14.16, 6.28, 23.44], [-12.28, 8.86, 23.2], [-10.51, 6.28, 24.67], [-1.9, 3.83, 7.17], [-1.3, 5.99, 8.15], [-3.57, 3.0, 8.21], [0.91, 7.22, 7.83], [-5.01, 4.04, 9.55], [-2.57, 9.62, 9.47], [-4.81, 6.29, 9.69], [-1.15, 0.72, 9.94], [0.61, 6.97, 11.55], [-4.03, 3.14, 11.74], [-1.54, 6.35, 11.73], [-1.66, 4.1, 11.87], [-0.9, 0.93, 13.56], [-4.82, 6.35, 13.74], [-0.77, 3.17, 13.74], [-5.16, 3.83, 13.92], [-1.89, 3.83, 15.58], [-1.55, 6.35, 15.76], [-4.04, 3.17, 15.76], [0.82, 7.28, 15.94], [-4.94, 4.11, 17.6], [-2.32, 9.52, 17.78], [-4.82, 6.35, 17.78], [-1.12, 0.65, 17.96], [0.7, 6.87, 19.7], [-3.96, 2.99, 19.62], [-1.48, 6.34, 19.77], [-1.7, 4.1, 19.97], [-1.0, 0.94, 21.64], [1.11, 6.61, 22.56], [-7.21, 3.22, 21.64], [-5.11, 4.0, 21.66], [-2.03, 3.64, 23.7], [-1.39, 6.25, 24.16], [-4.05, 2.68, 23.12], [2.42, 5.8, 24.79], [-11.32, 6.04, 37.33], [-10.33, 10.67, 37.63], [-0.65, 1.38, 37.63], [-7.82, 11.06, 37.15], [-12.76, 7.41, 37.19], [-6.82, 9.22, 37.0], [0.49, 1.56, 35.78], [-9.2, 10.5, 35.76], [4.23, 6.04, 35.65], [-6.8, 9.2, 34.39], [-7.83, 11.02, 34.27], [-12.77, 7.4, 34.28], [-10.24, 10.55, 33.82], [-0.56, 1.48, 33.82], [-11.36, 6.02, 33.65], [-13.79, 7.35, 32.36], [-8.82, 11.06, 32.36], [-7.75, 9.2, 32.36], [-11.34, 6.03, 31.01], [-10.25, 10.54, 30.92], [-0.57, 1.5, 30.92], [-7.83, 11.04, 30.45], [-12.78, 7.4, 30.47], [-6.82, 9.21, 30.36], [0.44, 1.55, 29.05], [-9.22, 10.5, 29.01], [4.23, 6.04, 28.94], [-6.77, 9.21, 27.69], [-7.75, 11.02, 27.6], [-12.69, 7.32, 27.76], [-10.24, 10.58, 27.06], [-0.56, 1.51, 27.05], [-11.28, 6.05, 26.98], [-13.57, 7.42, 25.91], [-8.75, 10.94, 25.75], [-7.36, 9.33, 25.26], [-1.52, 6.04, 37.33], [-5.52, 4.32, 37.63], [-5.46, 7.73, 37.63], [-3.01, 4.71, 37.15], [-2.96, 7.41, 37.19], [-2.0, 2.87, 37.0], [-4.33, 7.91, 35.78], [-4.39, 4.15, 35.76], [-5.57, 6.04, 35.65], [-1.99, 2.85, 34.39], [-3.01, 4.67, 34.27], [-2.97, 7.4, 34.28], [-5.42, 4.2, 33.82], [-5.38, 7.83, 33.82], [-1.56, 6.02, 33.65], [-3.99, 7.35, 32.36], [-4.01, 4.71, 32.36], [-2.93, 2.85, 32.36], [-1.53, 6.03, 31.01], [-5.43, 4.19, 30.92], [-5.39, 7.85, 30.92], [-3.02, 4.69, 30.45], [-2.98, 7.39, 30.46], [-2.04, 2.85, 30.34], [-4.35, 7.88, 29.01], [-4.45, 4.15, 29.03], [-5.6, 6.04, 28.96], [-2.08, 2.85, 27.72], [-2.98, 4.7, 27.62], [-2.93, 7.32, 27.64], [-5.44, 4.19, 27.11], [-5.35, 7.81, 27.05], [-1.5, 6.06, 26.95], [-4.0, 7.29, 25.61], [-3.9, 4.54, 25.78], [-4.75, 2.96, 24.75], [-6.42, 6.04, 37.33], [-5.43, 10.67, 37.63], [-10.36, 7.73, 37.63], [-7.91, 4.71, 37.15], [-7.86, 7.41, 37.19], [-1.92, 9.22, 37.0], [-9.23, 7.91, 35.78], [-9.29, 4.15, 35.76], [-10.47, 6.04, 35.65], [-1.9, 9.2, 34.39], [-7.91, 4.67, 34.27], [-7.87, 7.4, 34.28], [-5.33, 10.55, 33.82], [-10.28, 7.83, 33.82], [-6.46, 6.02, 33.65], [-8.89, 7.35, 32.36], [-8.91, 4.71, 32.36], [-2.84, 9.2, 32.36], [-6.44, 6.03, 31.01], [-5.35, 10.54, 30.92], [-10.29, 7.85, 30.92], [-7.93, 4.7, 30.44], [-7.88, 7.38, 30.44], [-1.94, 9.21, 30.37], [-9.24, 7.89, 29.0], [-9.33, 4.19, 28.99], [-10.47, 6.05, 28.96], [-1.99, 9.2, 27.65], [-7.9, 4.74, 27.57], [-7.84, 7.42, 27.49], [-5.31, 10.57, 27.05], [-10.26, 7.89, 27.07], [-6.36, 6.02, 27.07], [-8.82, 7.75, 25.62], [-8.86, 4.61, 25.53], [-3.08, 9.11, 25.82], [3.39, 6.04, 37.33], [-0.61, 4.32, 37.63], [-0.56, 7.73, 37.63], [1.9, 4.71, 37.15], [1.94, 7.41, 37.19], [-11.72, 9.22, 37.0], [0.57, 7.91, 35.78], [0.51, 4.15, 35.76], [-0.67, 6.04, 35.65], [-11.7, 9.2, 34.39], [1.89, 4.67, 34.27], [1.93, 7.4, 34.28], [-0.52, 4.2, 33.82], [-0.48, 7.83, 33.82], [3.34, 6.02, 33.65], [0.91, 7.35, 32.36], [0.89, 4.71, 32.36], [1.97, 2.85, 32.36], [3.37, 6.03, 31.01], [-0.53, 4.19, 30.92], [-0.49, 7.85, 30.92], [1.88, 4.69, 30.45], [1.91, 7.37, 30.44], [-11.74, 9.21, 30.39], [0.5, 7.87, 29.0], [0.47, 4.19, 29.03], [-0.7, 6.02, 28.93], [-11.77, 9.21, 27.69], [1.97, 4.77, 27.72], [1.92, 7.39, 27.48], [-0.58, 4.2, 27.08], [-0.5, 7.86, 27.1], [3.46, 6.06, 27.04], [0.83, 7.51, 25.58], [1.05, 4.18, 25.95], [1.27, 2.66, 24.64]], "relaxed_positions_A": [[-8.43, 3.83, 7.17], [-7.83, 5.99, 8.15], [-5.12, 9.35, 8.21], [-5.63, 7.22, 7.83], [-6.56, 10.39, 9.55], [-9.1, 9.62, 9.47], [-11.34, 6.29, 9.69], [-2.69, 7.07, 9.94], [-5.92, 6.97, 11.55], [-5.58, 9.49, 11.74], [-8.08, 6.35, 11.73], [-8.19, 4.1, 11.87], [-2.45, 7.28, 13.56], [-11.35, 6.35, 13.74], [-2.32, 9.52, 13.74], [-6.71, 10.18, 13.92], [-8.43, 3.83, 15.58], [-8.08, 6.35, 15.76], [-5.59, 9.52, 15.76], [-5.72, 7.28, 15.94], [-6.49, 10.46, 17.6], [-8.86, 9.52, 17.78], [-11.35, 6.35, 17.78], [-2.67, 7.0, 17.96], [-6.01, 7.09, 19.54], [-5.79, 9.62, 20.0], [-8.13, 6.33, 19.81], [-8.33, 4.07, 19.87], [-2.27, 7.24, 21.68], [-4.63, 6.3, 21.47], [-8.84, 9.46, 21.88], [-6.83, 10.45, 22.18], [-8.18, 4.4, 23.25], [-6.39, 5.88, 24.27], [-5.87, 9.76, 24.14], [-4.96, 7.79, 23.51], [-9.98, 10.18, 7.17], [-9.38, 12.34, 8.15], [-11.65, 9.35, 8.21], [-12.16, 7.22, 7.83], [1.52, 4.04, 9.55], [-1.02, 3.28, 9.47], [1.73, 6.29, 9.69], [-9.23, 7.07, 9.94], [-12.46, 6.97, 11.55], [-12.11, 9.49, 11.74], [-14.61, 6.35, 11.73], [-9.74, 10.44, 11.87], [-8.98, 7.28, 13.56], [1.72, 6.35, 13.74], [-8.86, 9.52, 13.74], [1.37, 3.83, 13.92], [-9.98, 10.18, 15.58], [0.0, 0.0, 15.76], [2.49, 3.17, 15.76], [-12.25, 7.28, 15.94], [1.59, 4.11, 17.6], [-0.77, 3.17, 17.78], [1.72, 6.35, 17.78], [-9.2, 7.0, 17.96], [-12.47, 6.95, 19.65], [-12.16, 9.46, 19.79], [4.96, 6.36, 19.83], [-9.8, 10.45, 20.09], [-8.92, 7.25, 21.69], [-11.51, 6.74, 22.19], [-0.81, 3.21, 21.83], [1.29, 4.05, 21.89], [-9.96, 9.56, 23.96], [-14.01, 6.31, 23.41], [-12.34, 8.85, 23.23], [-10.33, 6.31, 24.72], [-1.9, 3.83, 7.17], [-1.3, 5.99, 8.15], [-3.57, 3.0, 8.21], [0.91, 7.22, 7.83], [-5.01, 4.04, 9.55], [-2.57, 9.62, 9.47], [-4.81, 6.29, 9.69], [-1.15, 0.72, 9.94], [0.61, 6.97, 11.55], [-4.03, 3.14, 11.74], [-1.54, 6.35, 11.73], [-1.66, 4.1, 11.87], [-0.9, 0.93, 13.56], [-4.82, 6.35, 13.74], [-0.77, 3.17, 13.74], [-5.16, 3.83, 13.92], [-1.89, 3.83, 15.58], [-1.55, 6.35, 15.76], [-4.04, 3.17, 15.76], [0.82, 7.28, 15.94], [-4.94, 4.11, 17.6], [-2.32, 9.52, 17.78], [-4.82, 6.35, 17.78], [-1.12, 0.65, 17.96], [0.7, 6.83, 19.72], [-3.94, 2.92, 19.56], [-1.49, 6.32, 19.76], [-1.72, 4.09, 19.98], [-0.97, 0.95, 21.67], [1.08, 6.55, 22.66], [-7.25, 3.15, 21.62], [-5.13, 3.86, 21.64], [-2.08, 3.66, 23.73], [-1.45, 6.31, 24.11], [-4.09, 2.65, 23.19], [2.6, 5.83, 24.81], [-11.25, 6.03, 37.37], [-10.27, 10.67, 37.67], [-0.58, 1.38, 37.66], [-7.76, 11.06, 37.18], [-12.7, 7.41, 37.23], [-6.76, 9.21, 37.03], [0.55, 1.56, 35.81], [-9.14, 10.5, 35.8], [4.29, 6.03, 35.68], [-6.74, 9.2, 34.42], [-7.76, 11.02, 34.3], [-12.71, 7.4, 34.31], [-10.17, 10.55, 33.85], [-0.5, 1.48, 33.85], [-11.29, 6.02, 33.68], [-13.72, 7.35, 32.4], [-8.76, 11.05, 32.39], [-7.68, 9.19, 32.39], [-11.27, 6.03, 31.04], [-10.18, 10.54, 30.95], [-0.51, 1.5, 30.95], [-7.76, 11.04, 30.47], [-12.71, 7.39, 30.49], [-6.76, 9.2, 30.4], [0.49, 1.56, 29.08], [-9.14, 10.5, 29.03], [4.3, 6.03, 28.97], [-6.67, 9.24, 27.67], [-7.68, 11.05, 27.62], [-12.66, 7.3, 27.83], [-10.22, 10.58, 27.08], [-0.5, 1.54, 27.07], [-11.25, 6.1, 27.0], [-13.45, 7.4, 25.93], [-8.73, 10.95, 25.79], [-7.22, 9.42, 25.32], [-1.45, 6.03, 37.37], [-5.45, 4.32, 37.67], [-5.4, 7.73, 37.66], [-2.94, 4.71, 37.18], [-2.9, 7.41, 37.23], [-1.94, 2.87, 37.03], [-4.26, 7.91, 35.81], [-4.32, 4.15, 35.8], [-5.51, 6.03, 35.68], [-1.92, 2.85, 34.42], [-2.95, 4.67, 34.3], [-2.91, 7.4, 34.31], [-5.36, 4.2, 33.85], [-5.31, 7.83, 33.85], [-1.49, 6.02, 33.68], [-3.92, 7.35, 32.4], [-3.94, 4.71, 32.39], [-2.87, 2.85, 32.39], [-1.47, 6.03, 31.04], [-5.37, 4.19, 30.95], [-5.33, 7.85, 30.95], [-2.95, 4.69, 30.47], [-2.92, 7.39, 30.47], [-1.98, 2.85, 30.38], [-4.3, 7.87, 29.01], [-4.37, 4.15, 29.05], [-5.57, 6.03, 28.96], [-2.0, 2.85, 27.74], [-2.9, 4.7, 27.64], [-2.86, 7.31, 27.59], [-5.38, 4.17, 27.13], [-5.29, 7.8, 27.07], [-1.38, 6.05, 26.95], [-4.01, 7.15, 25.63], [-3.82, 4.5, 25.8], [-4.76, 2.94, 24.81], [-6.35, 6.03, 37.37], [-5.37, 10.67, 37.67], [-10.3, 7.73, 37.66], [-7.84, 4.71, 37.18], [-7.8, 7.41, 37.23], [-1.86, 9.21, 37.03], [-9.16, 7.91, 35.81], [-9.23, 4.15, 35.8], [-10.41, 6.03, 35.68], [-1.84, 9.2, 34.42], [-7.85, 4.67, 34.3], [-7.81, 7.4, 34.31], [-5.27, 10.55, 33.85], [-10.21, 7.83, 33.85], [-6.39, 6.02, 33.68], [-8.82, 7.35, 32.4], [-8.85, 4.71, 32.39], [-2.78, 9.19, 32.39], [-6.37, 6.03, 31.04], [-5.28, 10.54, 30.95], [-10.23, 7.85, 30.95], [-7.86, 4.69, 30.46], [-7.8, 7.38, 30.47], [-1.88, 9.2, 30.38], [-9.15, 7.9, 29.02], [-9.28, 4.18, 29.01], [-10.4, 6.07, 28.99], [-1.9, 9.18, 27.65], [-7.84, 4.72, 27.59], [-7.74, 7.43, 27.54], [-5.22, 10.61, 27.05], [-10.17, 7.9, 27.11], [-6.32, 6.0, 27.04], [-8.72, 7.87, 25.67], [-8.65, 4.55, 25.55], [-3.05, 9.1, 25.83], [3.45, 6.03, 37.37], [-0.55, 4.32, 37.67], [-0.5, 7.73, 37.66], [1.96, 4.71, 37.18], [2.0, 7.41, 37.23], [-11.66, 9.21, 37.03], [0.64, 7.91, 35.81], [0.58, 4.15, 35.8], [-0.61, 6.03, 35.68], [-11.64, 9.2, 34.42], [1.95, 4.67, 34.3], [1.99, 7.4, 34.31], [-0.45, 4.2, 33.85], [-0.41, 7.83, 33.85], [3.41, 6.02, 33.68], [0.98, 7.35, 32.4], [0.96, 4.71, 32.39], [2.04, 2.85, 32.39], [3.43, 6.03, 31.04], [-0.47, 4.19, 30.95], [-0.43, 7.85, 30.95], [1.95, 4.68, 30.49], [1.99, 7.36, 30.46], [-11.68, 9.2, 30.42], [0.57, 7.89, 29.04], [0.53, 4.18, 29.07], [-0.65, 6.01, 28.96], [-11.68, 9.19, 27.72], [2.01, 4.76, 27.78], [1.98, 7.41, 27.49], [-0.51, 4.2, 27.08], [-0.41, 7.86, 27.15], [3.51, 6.08, 27.1], [0.84, 7.43, 25.57], [1.15, 4.27, 25.98], [1.26, 2.76, 24.68]], "largest_force_eV_per_A": 0.057}, "notes_on_the_results": {"warnings": ["The joined cell has rearranged, moving an atom of S in AgAlS₂ by 2.4 Å and an atom of O in Nb₄O₅ by 2.1 Å, and another search could end elsewhere.", "The crystals have begun to react or mix, and the values include that. These atoms have lost at least half of their shortest bonds to their own crystal, and are bonded to the other: 1 S of AgAlS₂ (from Ag to Nb) and 1 S of AgAlS₂ (from Al to Nb).", "Alone, the slab of Nb₄O₅ has rearranged, moving an atom of O by 1.4 Å. Its bare levels are that slab's, and the work is measured against it."]}, "run_times": ["structure search with the learned potential PET-MAD and D3 (252 atoms): 1,748 s on 16 vCPUs (AMD EPYC).", "r²SCAN+rVV10 potentials and edges of a bulk crystal in our DFT code (8 atoms): 5 s on 16 vCPUs (AMD EPYC).", "HSE06 band edges of a bulk crystal in our DFT code (8 atoms): 9 s on 16 vCPUs (AMD EPYC).", "r²SCAN+rVV10 relaxation of a slab in our DFT code, 9 runs (108 to 252 atoms): 102 to 3,799 s each on 16 vCPUs (AMD EPYC, Intel Xeon).", "r²SCAN+rVV10 single point of a slab in our DFT code, 3 runs (252 atoms): 219 to 427 s each on 60 vCPUs (Intel Xeon).", "r²SCAN+rVV10 single point of a slab in our DFT code, 4 runs (108 to 144 atoms): 55 to 138 s each on 16 vCPUs (AMD EPYC)."]}